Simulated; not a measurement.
{"formula": "Ta6RhPd", "space_group": "Pm-3", "property": "plasma frequency and Fermi velocity", "method": {"name": "r²SCAN", "program": "The DFT code and BoltzTraP2 26.3.1", "known_error": "In our tests on 28 metals, its plasma frequencies missed the measured ones by 13% in the median and were mostly too high, most of all in the magnets Fe and FeSn, at 1.7 and 2.6 times the measured."}, "notes": ["BoltzTraP2 interpolated the bands from 238 irreducible k-points. The sums over the Fermi surface are at 300 K, without spin–orbit coupling. The plasma frequency is Drude's, unscreened. All electrons are taken to have one mean free path λ, which isn't calculated. Correlations that make electrons heavier are left out."], "values": {"plasma_frequency_eV": 2.73, "rms_fermi_velocity_1e5_m_per_s": 2.68, "resistivity_times_mean_free_path_1e-16_ohm_m2": 19.9}, "structure": {"cell": {"a": 5.15}, "sites": [["Ta", "6f", 0.2489, 0, 0.5], ["Rh", "1a", 0, 0, 0], ["Pd", "1b", 0.5, 0.5, 0.5]], "relaxed_in": "r²SCAN", "starting_structure": "a guess, made by putting other elements into a known structure and scaling its cell"}, "ground_state": {"method": "r²SCAN", "program": "dft", "energy_above_hull_meV_per_atom": 21, "magnetic_order": "none"}, "notes_on_the_results": {"notes": ["On their own k-mesh, these sums have 0.68 states per eV and atom at the Fermi level."]}, "run_times": {"this_property": ["r²SCAN single point with band energies, 2 runs (8 atoms, 432 k-points): 11 s (bands at 45 k-points) and 17 s (bands at 90 k-points) on 4 vCPUs (AMD EPYC).", "r²SCAN single point with band energies, 3 runs (8 atoms, 432 k-points): from 11 s (bands at 238 k-points) to 15 s (bands at 320 k-points) on 16 vCPUs (AMD EPYC), summing to 39 s.", "BoltzTraP2, band interpolation and Boltzmann transport, 3 runs (8 atoms, 7 bands): from 4 s (45 irreducible k-points) to 4 s (238 irreducible k-points) on 4 vCPUs (Intel Xeon), summing to 12 s.", "Together these used 13 vCPU-minutes."]}}